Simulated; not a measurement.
{"material": "C222₁ Y₃TaO₇(110) on Pmn2₁ Cu₂MgSiS₄(010)", "family": "junctions of semiconductors and insulators", "design": {"substrate": "Cu2MgSiS4", "film": "Y3TaO7", "fit": 1}, "method": "One abrupt interface between two stoichiometric slabs in vacuum, at 0 K, with the film strained to the substrate. Indices are on the axes of each space group's standard setting. Each crystal was relaxed beforehand in r²SCAN+rVV10 in VASP. The learned potential PET-MAD ranked its faces and endings, and with D3 chose the arrangement, and but for magnetic metals and some other magnets set the film's thinning and inner displacements and each slab's far face, which DFT holds as they are. r²SCAN+rVV10 in our DFT code (PAW, 480 eV, dipole correction) relaxed up to 6 Å on each side of the interface, and the same atoms of each slab alone, for up to three pairs of endings. The values are those of the pair with the highest work of separation less the cost of its two cuts, which is the potential's less what the bare slabs gain in DFT. Band edges are those of the unstrained bulk crystals in HSE06, plus any spin–orbit shift from r²SCAN in VASP, lined up by the atoms' potentials in each slab's middle, and followed to the interface along any field there.", "check_against_measurements": {"summary": "The valence offsets were compared with published measurements on 103 pairs, whatever face was measured, and the conduction offsets on 40, many of them derived from measured gaps. They were 0.91 and 0.93 eV off (root mean square). Half of the valence offsets were within 0.38 eV, but 19 missed by over 1 eV, and the worst by 3.9 eV. Sorted afterwards, those with a face that is said to be made neutral by a partly filled plane, or with a warning of a field, did no better than predicting no change, and those with a gap of over 6 eV were about 1.2 eV off. The work and the dipole are unchecked. About a fifth of the library was added after this comparison: most of its magnets, ordered alloys and semimetals, every crystal of over 24 atoms, and those with Pr, Nd or a noble gas.", "properties": {"valence offset": {"bar": "missed, with a mean error in a change of 0.92 eV, against a bar of 0.35 and 1.76 for predicting no change", "least_change_taken_as_resolved": "0.95 eV"}, "conduction offset": {"bar": "missed, with a mean error in a change of 0.70 eV, against a bar of 0.35 and 1.42 for predicting no change", "least_change_taken_as_resolved": "0.95 eV"}}}, "warnings": ["Nothing tests how far the two crystals would react in time, or whether this interface could be grown. Other faces, endings or oxygen contents can give very different values."], "caution": "Some of these results are doubtful; see the notes after them.", "substrate": {"formula": "Cu2MgSiS4", "space_group": "Pmn2_1", "lattice_lengths_A": [7.507, 6.385, 6.154], "face": "(010)", "cells_in_the_ending": 1, "outer_planes_before_relaxing": "Cu₂S₂, MgSiS at 1.0 Å, S at 1.3 Å", "on_the_relaxed_bare_face": "each element's outermost atom lies at a depth of 0.0 Å for S, 0.7 Å for Cu, 1.0 Å for Si and 1.2 Å for Mg", "hse06_gap_eV": 3.11, "r2scan_rvv10_gap_without_spin_orbit_coupling_eV": 2.24, "spin_orbit_coupling_included": true, "bare_ionisation_energy_eV": 6.01, "bare_electron_affinity_eV": 2.91}, "film": {"formula": "Y3TaO7", "space_group": "C222_1", "lattice_lengths_A": [7.451, 10.467, 7.424], "face": "(110)", "cells_in_the_ending": 1, "outer_planes_before_relaxing": "O₃, Y₂ at 0.9 Å, Y₂ at 1.2 Å, O₃ at 1.9 Å (the cut goes through a plane of O₄, and leaves it partly filled, with O₃)", "on_the_relaxed_bare_face": "each element's outermost atom lies at a depth of 0.0 Å for O, 0.7 Å for Y and 4.0 Å for Ta", "note": "The lattice lengths are the unstrained crystal's, and the bare levels the strained film's.", "hse06_gap_eV": 5.07, "r2scan_rvv10_gap_without_spin_orbit_coupling_eV": 4.06, "spin_orbit_coupling_included": true, "bare_ionisation_energy_eV": 7.29, "bare_electron_affinity_eV": 2.23}, "fit": "1 cell of Y₃TaO₇(110) on 1 of Cu₂MgSiS₄(010), with [1-10] along [001], in 46.2 Å² and 114 atoms; the film is strained by +1.1% and −4.2% in the plane and +1.0% along its normal", "values": {"valence_offset_eV": -2.72, "conduction_offset_eV": -0.76, "work_of_separation_J_per_m2": 1.09, "shortest_distance_across_A": 2.01, "interface_dipole_eV": -1.44, "alignment": "staggered (type II), with the lower conduction edge in Y₃TaO₇ and the higher valence edge in Cu₂MgSiS₄"}, "standard_errors": {}, "definitions": {"valence_offset_eV": "The film's valence edge less the substrate's.", "conduction_offset_eV": "The film's conduction edge less the substrate's.", "work_of_separation_J_per_m2": "The energy to part the interface into two relaxed slabs, with the film still strained.", "shortest_distance_across_A": "The shortest distance between an atom of the substrate and one of the film.", "interface_dipole_eV": "How far joining raises the film's levels against the substrate's, from where a common vacuum level puts them."}, "search": ["the learned potential PET-MAD, with D3's dispersion, relaxed 32 placings of 2 pairs of endings, and has a work of separation of 1.17 J/m² for this one", "Cu₂MgSiS₄ ends, before relaxing and in one cell of its face, in Cu₂S₂, MgSiS at 1.0 Å, S at 1.3 Å", "Y₃TaO₇ ends, before relaxing and in one cell of its face, in O₃, Y₂ at 0.9 Å, Y₂ at 1.2 Å, O₃ at 1.9 Å (the cut goes through a plane of O₄, and leaves it partly filled, with O₃)", "Y₃TaO₇ is chiral, and the search may have laid it in either hand"], "other_endings": ["in the same DFT with Y₃TaO₇ ending in O, O₃ at 1.5 Å, Y₂Ta₂ at 1.9 Å, O₃ at 2.3 Å (the cut goes through a plane of O₂, and leaves it partly filled, with O), which ranks 0.35 J/m² behind: valence offset −2.51 eV, conduction offset −0.55 eV, dipole −0.73 eV and work of separation 0.74 J/m², with a bare ionisation energy of 7.80 eV for Y₃TaO₇ and O–Mg nearest across (its joined cell's furthest atom, of O, moved 0.67 Å; less sure, for a rearranged bare slab)"], "bonding": "shortest distance across 2.01 Å (O–Cu, the film's atom first); contacts within 1.17 times their covalent radii and 0.7 Å of both atoms' shortest: O–Cu 4.3 per nm² at 2.01–2.05 Å, O–Mg 2.2 per nm² at 2.16 Å, Y–S 4.3 per nm² at 2.83–2.99 Å", "structure": {"cell_A": [[6.154, 0.0, 0.0], [0.0, 7.507, 0.0], [0.0, 0.0, 50.4]], "symbols": "S S Cu Cu S Si Mg S S Mg Si S Cu Cu S S S S Cu Cu S Si Mg S S Mg Si S Cu Cu S S S S Cu Cu S Si Mg S S Mg Si S Cu Cu S S O O O O Ta Y Y Ta O O O O O O O Y Y Y Y O O O O O O O Ta Y Y Ta O O O O O O O Y Y Y Y O O O O O O O Ta Y Y Ta O O O O O O O Y Y Y Y O O O", "substrate_atoms": 48, "positions_from_the_learned_potential_A": [[0.74, 1.72, 7.05], [0.74, 5.78, 7.06], [2.82, 1.86, 7.77], [2.82, 5.64, 7.78], [4.04, 7.5, 7.96], [0.05, 7.51, 8.09], [0.13, 3.75, 8.29], [3.8, 3.75, 8.44], [0.68, 0.0, 10.17], [3.14, 0.0, 10.26], [3.12, 3.75, 10.48], [0.99, 3.75, 10.58], [0.01, 1.83, 11.34], [0.01, 5.68, 11.34], [3.89, 2.02, 11.47], [3.89, 5.49, 11.47], [0.8, 1.72, 13.51], [0.8, 5.79, 13.51], [3.07, 1.9, 13.62], [3.07, 5.61, 13.62], [4.06, 0.0, 14.43], [0.05, 0.0, 14.54], [0.06, 3.75, 14.68], [3.76, 3.75, 14.78], [0.69, 0.0, 16.58], [3.14, 0.0, 16.67], [3.12, 3.75, 16.82], [0.99, 3.75, 16.92], [6.15, 1.86, 17.74], [6.15, 5.65, 17.74], [3.88, 2.03, 17.84], [3.88, 5.47, 17.84], [0.81, 1.67, 19.9], [0.79, 5.83, 19.89], [3.09, 1.75, 20.01], [3.07, 5.78, 19.98], [4.05, 7.5, 21.08], [0.03, 7.5, 21.0], [0.02, 3.75, 20.91], [3.73, 3.79, 20.91], [0.79, 7.48, 23.01], [3.27, 7.43, 23.6], [3.11, 3.75, 22.92], [0.99, 3.78, 23.12], [0.08, 1.88, 23.93], [0.0, 5.62, 24.02], [3.96, 2.16, 23.97], [3.91, 5.22, 24.2], [2.49, 4.68, 43.35], [5.34, 0.36, 42.62], [3.08, 1.99, 42.27], [5.36, 3.58, 42.58], [3.51, 3.91, 42.05], [0.5, 5.51, 42.13], [0.71, 1.92, 42.03], [3.63, 0.15, 41.84], [1.86, 7.27, 42.34], [4.22, 5.76, 41.51], [1.59, 3.84, 41.18], [3.62, 0.32, 39.97], [3.82, 3.68, 39.97], [0.51, 5.9, 39.94], [0.45, 1.77, 39.85], [4.6, 5.72, 39.19], [1.65, 3.82, 39.01], [1.48, 0.07, 38.72], [4.69, 2.03, 38.75], [2.61, 5.67, 38.08], [2.66, 1.98, 38.05], [5.45, 7.39, 37.84], [5.42, 4.1, 37.79], [1.37, 0.27, 36.37], [5.13, 1.97, 36.25], [1.35, 3.57, 36.22], [5.65, 3.85, 35.86], [2.35, 5.68, 35.86], [2.79, 1.92, 35.84], [5.65, 0.09, 35.85], [3.79, 7.33, 35.49], [0.01, 5.72, 35.45], [3.77, 4.03, 35.33], [5.87, 0.35, 33.91], [5.84, 3.64, 33.86], [2.48, 5.74, 33.65], [2.53, 1.94, 33.61], [0.43, 5.74, 33.0], [3.63, 3.84, 32.91], [3.52, 0.09, 32.66], [0.57, 1.99, 32.57], [4.62, 5.7, 31.96], [4.67, 1.98, 31.92], [1.31, 7.39, 31.71], [1.28, 4.1, 31.66], [3.4, 0.28, 30.23], [1.02, 1.96, 30.12], [3.42, 3.61, 30.16], [1.58, 3.85, 29.74], [4.39, 5.68, 29.73], [4.82, 1.96, 29.72], [1.53, 0.08, 29.74], [5.82, 7.36, 29.22], [2.04, 5.73, 29.37], [5.86, 4.05, 29.23], [1.82, 0.34, 27.82], [1.83, 3.69, 27.68], [4.45, 5.56, 27.54], [4.5, 2.08, 27.56], [2.5, 5.92, 26.76], [5.82, 3.85, 26.88], [5.55, 0.09, 26.78], [2.58, 1.9, 26.43], [0.5, 5.78, 25.99], [0.47, 1.9, 25.9], [3.54, 0.04, 25.7]], "relaxed_positions_A": [[0.74, 1.72, 7.05], [0.74, 5.78, 7.06], [2.82, 1.86, 7.77], [2.82, 5.64, 7.78], [4.04, 7.5, 7.96], [0.05, 7.51, 8.09], [0.13, 3.75, 8.29], [3.8, 3.75, 8.44], [0.68, 0.0, 10.17], [3.14, 0.0, 10.26], [3.12, 3.75, 10.48], [0.99, 3.75, 10.58], [0.01, 1.83, 11.34], [0.01, 5.68, 11.34], [3.89, 2.02, 11.47], [3.89, 5.49, 11.47], [0.8, 1.72, 13.51], [0.8, 5.79, 13.51], [3.07, 1.9, 13.62], [3.07, 5.61, 13.62], [4.06, 0.0, 14.43], [0.05, 0.0, 14.54], [0.06, 3.75, 14.68], [3.76, 3.75, 14.78], [0.69, 0.0, 16.58], [3.14, 0.0, 16.67], [3.12, 3.75, 16.82], [0.99, 3.75, 16.92], [6.15, 1.86, 17.74], [6.15, 5.65, 17.74], [3.88, 2.03, 17.84], [3.88, 5.47, 17.84], [0.8, 1.67, 19.9], [0.79, 5.81, 19.89], [3.08, 1.77, 20.0], [3.06, 5.77, 19.97], [4.05, 7.5, 21.08], [0.03, 7.49, 20.98], [0.03, 3.74, 20.95], [3.74, 3.8, 20.94], [0.79, 7.46, 23.0], [3.27, 7.42, 23.58], [3.13, 3.74, 22.95], [1.01, 3.77, 23.18], [0.1, 1.84, 23.96], [-0.01, 5.62, 24.05], [3.99, 2.14, 23.98], [3.91, 5.21, 24.25], [2.47, 4.68, 43.36], [5.32, 0.37, 42.63], [3.06, 2.0, 42.28], [5.34, 3.58, 42.59], [3.49, 3.92, 42.06], [0.48, 5.52, 42.14], [0.69, 1.93, 42.04], [3.62, 0.16, 41.86], [1.84, 7.28, 42.35], [4.2, 5.77, 41.52], [1.58, 3.85, 41.2], [3.6, 0.32, 39.98], [3.8, 3.69, 39.98], [0.49, 5.91, 39.95], [0.43, 1.78, 39.86], [4.58, 5.73, 39.2], [1.63, 3.83, 39.03], [1.46, 0.08, 38.73], [4.67, 2.03, 38.76], [2.59, 5.67, 38.1], [2.64, 1.99, 38.06], [5.43, 7.4, 37.86], [5.4, 4.11, 37.8], [1.35, 0.28, 36.38], [5.11, 1.97, 36.26], [1.33, 3.58, 36.23], [5.63, 3.85, 35.87], [2.33, 5.68, 35.88], [2.77, 1.93, 35.85], [5.63, 0.1, 35.86], [3.77, 7.34, 35.5], [-0.01, 5.73, 35.46], [3.75, 4.03, 35.34], [5.85, 0.35, 33.93], [5.83, 3.65, 33.87], [2.46, 5.74, 33.66], [2.51, 1.95, 33.62], [0.41, 5.75, 33.01], [3.61, 3.85, 32.92], [3.5, 0.1, 32.67], [0.55, 2.0, 32.58], [4.6, 5.71, 31.97], [4.65, 1.99, 31.93], [1.29, 7.4, 31.72], [1.26, 4.11, 31.67], [3.39, 0.28, 30.26], [1.0, 1.97, 30.13], [3.39, 3.61, 30.18], [1.56, 3.85, 29.74], [4.37, 5.68, 29.74], [4.8, 1.96, 29.73], [1.52, 0.09, 29.75], [5.8, 7.36, 29.23], [2.02, 5.73, 29.39], [5.83, 4.05, 29.24], [1.83, 0.36, 27.84], [1.8, 3.69, 27.7], [4.42, 5.58, 27.56], [4.46, 2.08, 27.58], [2.48, 5.93, 26.78], [5.78, 3.86, 26.89], [5.51, 0.1, 26.78], [2.56, 1.92, 26.42], [0.47, 5.79, 26.03], [0.44, 1.91, 25.94], [3.52, 0.04, 25.72]], "largest_force_eV_per_A": 0.066}, "notes_on_the_results": {"warnings": ["Y₃TaO₇'s bare levels, and so the dipole, are those of its partly filled plane, and may be far from a real surface's. So may the line-up, where the crystals hardly bond."]}, "run_times": ["structure search with the learned potential PET-MAD and D3 (114 atoms): 471 s on 16 vCPUs (AMD EPYC).", "r²SCAN+rVV10 potentials and edges of a bulk crystal in our DFT code, 2 runs (16 to 22 atoms): 15 to 19 s each on 16 vCPUs (AMD EPYC, Intel Xeon).", "HSE06 band edges of a bulk crystal in our DFT code (16 atoms): 22 s on 16 vCPUs (Intel Xeon).", "HSE06 band edges of a bulk crystal in our DFT code (22 atoms): 13 s on 60 vCPUs (AMD EPYC).", "r²SCAN+rVV10 relaxation of a slab in our DFT code, 5 runs (48 to 114 atoms): 58 to 722 s each on 16 vCPUs (Intel Xeon).", "r²SCAN+rVV10 single point of a slab in our DFT code, 5 runs (48 to 114 atoms): 31 to 460 s each on 16 vCPUs (Intel Xeon)."]}